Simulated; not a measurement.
{"formula": "CmAsO3", "space_group": "P2_1/m", "property": "effective masses", "method": {"name": "r²SCAN without spin–orbit coupling or phonons, as the bare bands' conductivity masses, averaged over each edge's carriers at 300 K", "program": "The DFT code and BoltzTraP2 26.3.1", "known_error": "We have no test on magnets or on f bands, whose masses depend strongly on the functional."}, "notes": ["A carrier's mass is the harmonic mean over directions.", "The distance to the next band is the least at one k-point, among the states within 0.1 eV of the edge.", "The moments are held in their order, which a real crystal may have lost at 300 K. Another order, even of nearly the same energy, can halve or double a heavy mass.", "In reality an actinide's 5f bands are much changed by spin–orbit coupling and by correlation, which are left out, so the figures for any edge that is made of them are only a rough guide.", "Coordinates of k are in the reciprocal axes of the conventional cell.", "The remaining notes are on the crystal's structure and ground state.", "Nearly all the compounds of Cm from which the hull is built are copies of like elements' compounds, so a missing competing phase is likelier than usual.", "The gap in r²SCAN is typically 20 to 30% too narrow, by our tests.", "r²SCAN can choose the wrong magnetic order, or give one to a crystal that really has none."], "caution": "Some of these results are doubtful; see the notes after them.", "structure": {"cell": {"a": 4.369, "b": 5.249, "c": 6.045, "beta": 104.97}, "sites": [["Cm", "2e", 0.1604, 0.25, 0.2977], ["As", "2e", 0.4175, 0.25, 0.8563], ["O", "2e", 0.8282, 0.25, 0.8817], ["O", "4f", 0.3016, 0.4986, 0.6547]], "relaxed_in": "r²SCAN", "starting_structure": "a guess, made by putting other elements into another crystal's structure, with its cell estimated from like compounds, by learned potentials and a fit to DFT's volumes"}, "values": {"electron_mass_mₑ": 1.3, "electron_masses_by_direction_mₑ": {"along b": 1.1, "at 22° from the normal to the bc plane": 1.1, "at 8° from [10−1]": 2.1}, "electron_density_of_states_mass_mₑ": 1.9, "effective_density_of_conduction_states_at_300_K_per_cm3": 6.8e+19, "conduction_bottom_at": "near k = (0.5, 0.21, −0.5)", "distance_to_the_next_conduction_band_of_its_spin_eV": 0.43, "hole_mass_mₑ": 1.8, "hole_masses_by_direction_mₑ": {"at 2° from a": 0.85, "at 2° from the normal to the ab plane": 2.4, "along b": 16}, "hole_density_of_states_mass_mₑ": 3.7, "effective_density_of_valence_states_at_300_K_per_cm3": 1.8e+20, "valence_top_at": "zone-boundary point k = (0.5, 0.5, 0)", "distance_to_the_next_valence_band_of_its_spin_eV": 0.08}, "ground_state": {"method": "r²SCAN", "program": "dft", "energy_above_hull_meV_per_atom": 7, "magnetic_order": "antiferromagnetic"}, "notes_on_the_results": {"notes": ["HSE06 puts the valence top at zone-boundary point k = (0.5, 0, 0), so the holes' masses may differ from these."]}, "run_times": {"this_property": ["r²SCAN single point with band energies, 6 runs (10 atoms, 280 k-points, spin-polarised): from 16 s (bands at 1 k-point) to 95 s (bands at 320 k-points) on 16 vCPUs, summing to 5.6 min.", "BoltzTraP2, band interpolation and Boltzmann transport (10 atoms, 8 bands, 640 irreducible k-points): 16 s on 4 vCPUs (AMD EPYC).", "Together these used 90 vCPU-minutes."]}}